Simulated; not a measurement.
{"material": "Pm-3m HfRu(110) on Fd-3m La₂Hf₂O₇(110)", "family": "metals on semiconductors and insulators", "design": {"substrate": "La2Hf2O7", "film": "HfRu", "fit": 1}, "method": "One abrupt interface between two stoichiometric slabs in vacuum, at 0 K, with the film strained to the substrate. Indices are on the axes of each space group's standard setting. Each crystal was relaxed beforehand in r²SCAN+rVV10 in VASP. The learned potential PET-MAD ranked its faces and endings, and with D3 chose the arrangement, and but for magnetic metals and some other magnets set the film's thinning and inner displacements and each slab's far face, which DFT holds as they are. r²SCAN+rVV10 in our DFT code (PAW, 480 eV, dipole correction) relaxed up to 6 Å on each side of the interface, and the same atoms of each slab alone, for up to three pairs of endings. The values are those of the pair with the highest work of separation less the cost of its two cuts, which is the potential's less what the bare slabs gain in DFT. Band edges are those of the unstrained bulk crystals in HSE06, plus any spin–orbit shift from r²SCAN in VASP, lined up by the atoms' potentials in each slab's middle, and followed to the interface along any field there.", "check_against_measurements": {"summary": "The barriers were compared with published measurements on 249 pairs, whatever face was measured and with a pair's two barriers related by its measured gap, and were 0.45 eV off for electrons and 0.53 for holes (root mean square), with the largest misses on wide gaps. Their differences between two substrates under one metal beat predicting none, though for electrons only narrowly without the gaps of over 5 eV, but those between two metals on one substrate didn't: they were 0.44 eV off against 0.38, though 70% of those measured at 0.2 eV or more had the right sign. The works were compared with those of 62 pairs, mostly from liquid drops on ceramics or glass and then raised by 28% (the median by which the solid metals' calculated surface energies exceed their liquids' measured surface tensions), and were 0.76 J/m² too high on average, most of all on nitrides, SiC and diamond, and their differences were worse than predicting none (1.04 against 0.54 J/m²). The dipole is unchecked. Where two metals' barriers were calculated to differ by 0.65 eV or more, the measured difference was typically a third of that, so a ranking of metals is the calculation's, and may not hold in real contacts. The 25 electron barriers that were calculated at 0.6 eV or less, with 1.5 eV or more for holes, were 0.5 eV too low on average. About a fifth of the library was added after this comparison: most of its magnets, ordered alloys and semimetals, every crystal of over 24 atoms, and those with Pr, Nd or a noble gas. Eleven electron barriers with those metals, seven of them Cr's, were then 0.77 eV off, or 0.43 without Cr on BN, which was 2.2 eV too low. Three more were stopped unfinished.", "properties": {"electron barrier": {"bar": "missed, with an error in a change of substrate of 0.63 eV, against a bar of 0.40 and 1.31 for predicting no change", "least_change_taken_as_resolved": "0.65 eV"}, "hole barrier": {"bar": "missed, with an error in a change of substrate of 0.80 eV, against a bar of 0.40 and 1.71 for predicting no change", "least_change_taken_as_resolved": "0.8 eV"}}, "failed": {"a barrier's change between two metals on one substrate": "an error of 0.44 eV, against a bar of 0.40 and 0.38 for predicting no change", "work of separation": "an error in a change of 1.04 J/m², against a bar of 0.45 and 0.54 for predicting no change"}}, "known_limit": "Against measurements of liquid metals on crystals with a gap, this method's works of separation did worse than predicting no change. They are those of ideal, clean faces, and can be many times the measured ones, above all on diamond, SiC and nitrides. Our DFT code often warns that a k-mesh, which is shifted off Γ, lacks the crystal's symmetry. For 107 bulk crystals with that warning, the HSE06 gaps were within 0.1 eV of VASP's. Its effect on the slabs is untested.", "warnings": ["Nothing tests how far the two crystals would react in time, or whether this interface could be grown. Other faces, endings or oxygen contents can give very different values."], "caution": "Some of these results are doubtful; see the notes after them.", "substrate": {"formula": "La2Hf2O7", "space_group": "Fd-3m", "lattice_lengths_A": [10.736, 10.736, 10.736], "face": "(110)", "cells_in_the_ending": 1, "outer_planes_before_relaxing": "O₂, LaHf at 0.3 Å, O₂ at 0.7 Å, La₂Hf₂O₆ at 2.2 Å (the cut goes through a plane of O₄, and leaves it partly filled, with O₂)", "on_the_relaxed_bare_face": "each element's outermost atom lies at a depth of 0.0 Å for O, 0.2 Å for La and 0.3 Å for Hf", "hse06_gap_eV": 5.9, "r2scan_rvv10_gap_without_spin_orbit_coupling_eV": 4.76, "spin_orbit_coupling_included": true, "bare_ionisation_energy_eV": 6.66, "bare_electron_affinity_eV": 0.76}, "film": {"formula": "HfRu", "space_group": "Pm-3m", "lattice_lengths_A": [3.219, 3.219, 3.219], "face": "(110)", "cells_in_the_ending": 1, "outer_planes_before_relaxing": "HfRu, HfRu at 2.3 Å", "on_the_relaxed_bare_face": "each element's outermost atom lies at a depth of 0.0 Å for Hf and 0.2 Å for Ru", "note": "The lattice lengths are the unstrained crystal's, and the bare levels the strained film's.", "bare_work_function_eV": 4.6}, "fit": "6 cells of HfRu(110) on 1 of La₂Hf₂O₇(110), with [1-12] along [1-10], in 81.5 Å² and 182 atoms; the film is strained by −3.7% and −3.7% in the plane and +3.1% along its normal", "values": {"electron_barrier_eV": 1.94, "hole_barrier_eV": 3.97, "work_of_separation_J_per_m2": 1.23, "shortest_distance_across_A": 2.14, "interface_dipole_eV": 1.9}, "standard_errors": {}, "definitions": {"electron_barrier_eV": "The substrate's conduction edge less the Fermi level.", "hole_barrier_eV": "The Fermi level less the substrate's valence edge.", "work_of_separation_J_per_m2": "The energy to part the interface into two relaxed slabs, with the film still strained.", "shortest_distance_across_A": "The shortest distance between an atom of the substrate and one of the film.", "interface_dipole_eV": "How far joining raises the film's levels against the substrate's, from where a common vacuum level puts them."}, "search": ["the learned potential PET-MAD, with D3's dispersion, relaxed 32 placings, and has a work of separation of 1.25 J/m² for this one", "La₂Hf₂O₇ ends, before relaxing and in one cell of its face, in O₂, LaHf at 0.3 Å, O₂ at 0.7 Å, La₂Hf₂O₆ at 2.2 Å (the cut goes through a plane of O₄, and leaves it partly filled, with O₂)", "HfRu ends, before relaxing and in one cell of its face, in HfRu, HfRu at 2.3 Å"], "other_endings": [], "bonding": "shortest distance across 2.14 Å (Hf–O, the film's atom first); contacts within 1.17 times their covalent radii and 0.7 Å of both atoms' shortest: Hf–O 6.1 per nm² at 2.14–2.42 Å, Ru–O 2.5 per nm² at 2.26–2.27 Å, Ru–La 2.5 per nm² at 2.67–3.98 Å, Hf–Hf 1.2 per nm² at 2.87 Å, Hf–La 1.2 per nm² at 3.98 Å", "structure": {"cell_A": [[7.592, 0.0, 0.0], [0.0, 10.736, 0.0], [0.0, 0.0, 48.0]], "symbols": "O O La Hf O O La La Hf Hf O O O O O O O O O O La La Hf Hf O O O O La La Hf Hf O O O O O O O O O O La La Hf Hf O O O O La La Hf Hf O O O O O O O O O O La La Hf Hf O O O O La La Hf Hf O O O O O O O O O O La La Hf Hf O O O O La La Hf Hf O O O O O O O O La Hf O O Hf Ru Hf Ru Hf Ru Hf Ru Hf Ru Hf Ru Hf Ru Hf Ru Hf Ru Hf Ru Hf Ru Hf Ru Hf Ru Hf Ru Hf Ru Hf Ru Hf Ru Hf Ru Hf Ru Hf Ru Hf Ru Hf Ru Hf Ru Hf Ru Hf Ru Hf Ru Hf Ru Hf Ru Hf Ru Hf Ru Hf Ru Hf Ru Hf Ru Hf Ru Hf Ru Hf Ru", "substrate_atoms": 110, "positions_from_the_learned_potential_A": [[5.9, 8.11, 7.43], [1.69, 8.11, 7.43], [3.79, 9.57, 7.64], [7.59, 9.23, 7.77], [1.48, 0.01, 7.99], [6.12, 0.01, 7.99], [1.92, 6.7, 9.4], [5.67, 6.7, 9.4], [1.8, 1.2, 9.59], [5.79, 1.2, 9.59], [3.79, 8.3, 9.45], [0.0, 5.51, 9.54], [0.0, 2.12, 9.52], [3.8, 0.72, 9.27], [0.0, 8.55, 9.58], [3.8, 5.18, 9.51], [1.58, 10.7, 11.09], [2.26, 2.7, 10.95], [5.34, 2.7, 10.95], [6.01, 10.7, 11.09], [7.59, 4.04, 11.25], [3.8, 9.26, 11.49], [7.59, 9.32, 11.48], [3.79, 4.1, 11.28], [6.01, 8.07, 11.76], [5.35, 5.36, 11.78], [2.24, 5.36, 11.78], [1.58, 8.07, 11.77], [5.69, 1.34, 13.3], [1.9, 1.34, 13.3], [5.69, 6.71, 13.3], [1.9, 6.71, 13.3], [7.59, 2.68, 13.3], [3.8, 10.74, 13.3], [3.8, 7.57, 13.3], [0.0, 5.85, 13.3], [3.8, 3.16, 13.3], [0.0, 10.26, 13.3], [5.35, 5.37, 14.86], [6.03, 8.05, 14.86], [1.56, 8.05, 14.86], [2.24, 5.37, 14.86], [3.8, 9.39, 15.2], [0.0, 4.03, 15.2], [3.8, 4.03, 15.2], [0.0, 9.39, 15.2], [2.24, 2.68, 15.54], [1.56, 10.74, 15.54], [6.03, 10.74, 15.54], [5.35, 2.68, 15.54], [1.9, 6.71, 17.1], [5.69, 6.71, 17.1], [1.9, 1.34, 17.1], [5.69, 1.34, 17.1], [3.8, 8.05, 17.1], [0.0, 5.37, 17.1], [0.0, 2.2, 17.1], [3.8, 0.48, 17.1], [0.0, 8.53, 17.1], [3.8, 4.89, 17.1], [1.56, 0.0, 18.65], [2.24, 2.68, 18.65], [5.35, 2.68, 18.65], [6.03, 0.0, 18.65], [0.0, 4.03, 18.99], [3.8, 9.39, 18.99], [0.0, 9.39, 18.99], [3.8, 4.03, 18.99], [6.03, 8.05, 19.33], [5.35, 5.37, 19.33], [2.24, 5.37, 19.33], [1.56, 8.05, 19.33], [5.66, 1.39, 20.84], [1.92, 1.4, 20.85], [5.72, 6.67, 20.87], [1.89, 6.69, 20.85], [7.57, 2.7, 20.93], [3.78, 10.7, 20.94], [3.8, 7.54, 20.89], [0.01, 5.84, 20.89], [3.75, 3.16, 20.91], [0.08, 10.27, 20.94], [5.3, 5.34, 22.37], [6.11, 8.13, 22.3], [1.59, 8.08, 22.42], [2.2, 5.39, 22.45], [3.94, 9.11, 22.69], [7.48, 4.14, 22.87], [3.77, 4.1, 22.86], [0.04, 9.36, 22.76], [2.14, 2.75, 23.17], [1.59, 10.72, 23.36], [5.96, 0.02, 23.11], [5.32, 2.72, 23.11], [1.92, 6.61, 24.63], [5.51, 6.29, 25.48], [1.75, 1.45, 24.64], [5.7, 1.35, 24.55], [3.9, 8.04, 24.76], [7.49, 5.48, 24.72], [7.49, 2.23, 24.75], [3.73, 1.25, 25.19], [0.15, 8.41, 24.72], [3.75, 5.0, 24.7], [1.31, 0.09, 26.29], [5.96, 10.51, 25.83], [3.71, 9.82, 26.38], [7.46, 9.38, 26.37], [5.66, 8.12, 27.24], [2.23, 7.39, 27.2], [5.08, 0.45, 40.57], [5.07, 3.14, 40.3], [3.81, 2.24, 38.17], [6.34, 1.35, 38.11], [5.07, 0.45, 35.78], [5.07, 3.14, 35.78], [3.79, 2.26, 33.44], [6.34, 1.35, 33.44], [5.04, 0.5, 31.14], [5.08, 3.14, 31.07], [3.81, 2.27, 28.63], [6.29, 1.3, 28.9], [5.08, 5.82, 40.57], [5.07, 8.5, 40.3], [3.81, 7.61, 38.17], [6.34, 6.71, 38.11], [5.07, 5.82, 35.78], [5.07, 8.51, 35.78], [3.81, 7.6, 33.43], [6.34, 6.71, 33.44], [5.1, 5.8, 31.03], [5.07, 8.49, 31.13], [3.82, 7.51, 28.63], [6.44, 6.65, 28.78], [0.01, 2.24, 40.57], [0.01, 4.92, 40.3], [6.34, 4.03, 38.17], [1.28, 3.14, 38.11], [0.01, 2.24, 35.78], [0.01, 4.93, 35.78], [6.34, 4.03, 33.42], [1.27, 3.15, 33.43], [0.02, 2.23, 31.02], [0.01, 4.92, 31.03], [6.42, 3.98, 28.61], [1.33, 3.14, 28.85], [0.01, 7.61, 40.57], [0.01, 10.29, 40.3], [6.34, 9.4, 38.17], [1.28, 8.5, 38.11], [0.01, 7.61, 35.78], [0.01, 10.3, 35.78], [6.34, 9.39, 33.44], [1.28, 8.5, 33.44], [0.05, 7.56, 31.06], [0.01, 10.28, 31.13], [6.24, 9.39, 28.97], [1.2, 8.58, 28.83], [2.54, 4.03, 40.57], [2.54, 6.71, 40.3], [1.28, 5.82, 38.17], [3.81, 4.93, 38.11], [2.54, 4.03, 35.78], [2.54, 6.72, 35.78], [1.28, 5.81, 33.42], [3.81, 4.93, 33.43], [2.54, 4.04, 31.02], [2.55, 6.72, 31.02], [1.34, 5.84, 28.47], [3.91, 4.9, 28.87], [2.54, 9.4, 40.57], [2.54, 1.35, 40.3], [1.28, 0.45, 38.17], [3.81, 10.29, 38.11], [2.54, 9.4, 35.78], [2.54, 1.35, 35.78], [1.28, 0.46, 33.43], [3.8, 10.29, 33.45], [2.52, 9.4, 31.07], [2.53, 1.36, 31.09], [1.21, 0.52, 28.47], [3.72, 10.32, 28.96]], "relaxed_positions_A": [[5.9, 8.11, 7.43], [1.69, 8.11, 7.43], [3.79, 9.57, 7.64], [7.59, 9.23, 7.77], [1.48, 0.01, 7.99], [6.12, 0.01, 7.99], [1.92, 6.7, 9.4], [5.67, 6.7, 9.4], [1.8, 1.2, 9.59], [5.79, 1.2, 9.59], [3.79, 8.3, 9.45], [0.0, 5.51, 9.54], [0.0, 2.12, 9.52], [3.8, 0.72, 9.27], [0.0, 8.55, 9.58], [3.8, 5.18, 9.51], [1.58, 10.7, 11.09], [2.26, 2.7, 10.95], [5.34, 2.7, 10.95], [6.01, 10.7, 11.09], [7.59, 4.04, 11.25], [3.8, 9.26, 11.49], [7.59, 9.32, 11.48], [3.79, 4.1, 11.28], [6.01, 8.07, 11.76], [5.35, 5.36, 11.78], [2.24, 5.36, 11.78], [1.58, 8.07, 11.77], [5.69, 1.34, 13.3], [1.9, 1.34, 13.3], [5.69, 6.71, 13.3], [1.9, 6.71, 13.3], [7.59, 2.68, 13.3], [3.8, 10.74, 13.3], [3.8, 7.57, 13.3], [0.0, 5.85, 13.3], [3.8, 3.16, 13.3], [0.0, 10.26, 13.3], [5.35, 5.37, 14.86], [6.03, 8.05, 14.86], [1.56, 8.05, 14.86], [2.24, 5.37, 14.86], [3.8, 9.39, 15.2], [0.0, 4.03, 15.2], [3.8, 4.03, 15.2], [0.0, 9.39, 15.2], [2.24, 2.68, 15.54], [1.56, 10.74, 15.54], [6.03, 10.74, 15.54], [5.35, 2.68, 15.54], [1.9, 6.71, 17.1], [5.69, 6.71, 17.1], [1.9, 1.34, 17.1], [5.69, 1.34, 17.1], [3.8, 8.05, 17.1], [0.0, 5.37, 17.1], [0.0, 2.2, 17.1], [3.8, 0.48, 17.1], [0.0, 8.53, 17.1], [3.8, 4.89, 17.1], [1.56, 0.0, 18.65], [2.24, 2.68, 18.65], [5.35, 2.68, 18.65], [6.03, 0.0, 18.65], [0.0, 4.03, 18.99], [3.8, 9.39, 18.99], [0.0, 9.39, 18.99], [3.8, 4.03, 18.99], [6.03, 8.05, 19.33], [5.35, 5.37, 19.33], [2.24, 5.37, 19.33], [1.56, 8.05, 19.33], [5.65, 1.38, 20.87], [1.91, 1.38, 20.91], [5.72, 6.67, 20.89], [1.88, 6.69, 20.87], [7.57, 2.7, 20.91], [3.77, 10.69, 20.94], [3.81, 7.54, 20.89], [0.01, 5.84, 20.87], [3.74, 3.15, 20.9], [0.08, 10.26, 20.93], [5.29, 5.33, 22.35], [6.12, 8.12, 22.32], [1.59, 8.09, 22.41], [2.2, 5.39, 22.46], [3.94, 9.11, 22.73], [7.47, 4.11, 22.88], [3.75, 4.09, 22.86], [0.04, 9.36, 22.77], [2.13, 2.74, 23.15], [1.59, 10.74, 23.33], [5.97, 0.05, 23.05], [5.31, 2.71, 23.09], [1.91, 6.57, 24.68], [5.5, 6.25, 25.49], [1.74, 1.45, 24.65], [5.69, 1.36, 24.54], [3.87, 7.99, 24.76], [7.46, 5.5, 24.67], [7.48, 2.23, 24.72], [3.72, 1.21, 25.13], [0.21, 8.42, 24.73], [3.75, 4.96, 24.7], [1.29, 0.08, 26.28], [5.92, 10.42, 25.69], [3.7, 9.81, 26.37], [7.41, 9.39, 26.37], [5.69, 8.17, 27.26], [2.22, 7.44, 27.26], [5.08, 0.49, 40.59], [5.08, 3.17, 40.31], [3.82, 2.28, 38.19], [6.35, 1.39, 38.13], [5.08, 0.49, 35.79], [5.08, 3.18, 35.79], [3.8, 2.3, 33.46], [6.34, 1.39, 33.48], [5.05, 0.54, 31.16], [5.09, 3.18, 31.12], [3.82, 2.31, 28.65], [6.28, 1.35, 28.92], [5.08, 5.86, 40.59], [5.08, 8.54, 40.31], [3.82, 7.65, 38.19], [6.35, 6.75, 38.13], [5.08, 5.86, 35.79], [5.08, 8.54, 35.79], [3.81, 7.64, 33.45], [6.35, 6.75, 33.47], [5.1, 5.85, 31.05], [5.07, 8.53, 31.18], [3.82, 7.55, 28.67], [6.45, 6.69, 28.8], [0.02, 2.28, 40.59], [0.02, 4.96, 40.31], [6.35, 4.07, 38.19], [1.28, 3.17, 38.13], [0.02, 2.28, 35.79], [0.02, 4.97, 35.79], [6.35, 4.07, 33.43], [1.28, 3.18, 33.46], [0.03, 2.27, 31.04], [0.03, 4.96, 31.08], [6.42, 4.03, 28.65], [1.33, 3.2, 28.87], [0.02, 7.65, 40.59], [0.02, 10.33, 40.31], [6.35, 9.44, 38.19], [1.28, 8.54, 38.13], [0.02, 7.65, 35.79], [0.02, 10.33, 35.79], [6.35, 9.43, 33.46], [1.29, 8.54, 33.47], [0.05, 7.61, 31.08], [0.01, 10.33, 31.18], [6.26, 9.45, 29.0], [1.21, 8.63, 28.9], [2.55, 4.07, 40.59], [2.55, 6.75, 40.31], [1.29, 5.86, 38.19], [3.82, 4.96, 38.13], [2.55, 4.07, 35.79], [2.55, 6.76, 35.79], [1.29, 5.85, 33.44], [3.82, 4.97, 33.46], [2.55, 4.08, 31.05], [2.57, 6.76, 31.09], [1.34, 5.87, 28.54], [3.9, 4.95, 28.89], [2.55, 9.44, 40.59], [2.55, 1.39, 40.31], [1.29, 0.49, 38.19], [3.82, 10.33, 38.13], [2.55, 9.44, 35.79], [2.55, 1.39, 35.79], [1.28, 0.5, 33.45], [3.81, 10.34, 33.49], [2.53, 9.45, 31.1], [2.54, 1.41, 31.15], [1.21, 0.55, 28.46], [3.72, 10.37, 28.99]], "largest_force_eV_per_A": 0.041}, "notes_on_the_results": {"warnings": ["La₂Hf₂O₇'s bare levels, and so the dipole, are those of its partly filled plane, and may be far from a real surface's. So may the line-up, where the crystals hardly bond.", "The crystals have begun to react or mix, and the values include that. These atoms have lost at least half of their shortest bonds to their own crystal, and are bonded to the other: 1 O of La₂Hf₂O₇ (from Hf to Hf)."]}, "run_times": ["structure search with the learned potential PET-MAD and D3 (182 atoms): 561 s on 16 vCPUs (AMD EPYC).", "r²SCAN+rVV10 potentials and edges of a bulk crystal in our DFT code (22 atoms): 9 s on 16 vCPUs (AMD EPYC).", "HSE06 band edges of a bulk crystal in our DFT code (22 atoms): 20 s on 60 vCPUs (AMD EPYC).", "r²SCAN+rVV10 relaxation of a slab in our DFT code, 3 runs (72 to 182 atoms): 33 to 981 s each on 16 vCPUs (AMD EPYC).", "r²SCAN+rVV10 single point of a slab in our DFT code (182 atoms): 373 s on 60 vCPUs (Intel Xeon).", "r²SCAN+rVV10 single point of a slab in our DFT code, 2 runs (72 to 110 atoms): 143 to 152 s each on 16 vCPUs (AMD EPYC)."]}